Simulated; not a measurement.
{"property": "local vibrational modes of a defect", "host": "cuprite Cu₂O", "formula": "Cu2O", "defect": "Na on a site of Cu paired with an interstitial H", "symbol": "Na_Cu–H_i", "charge": "0", "space_group_of_the_host": "Pn-3m", "series": ["Local modes of an interstitial H paired with another defect, in cuprite Cu₂O", "Local modes of Na_Cu–H_i in cuprite Cu₂O, by charge", "Local modes of Na_Cu–H_i(0) across hosts"], "method": "Every value is calculated by DFT, and not measured, in the plane-wave PAW program VASP 6.6.1, and is in the meta-GGA r²SCAN unless it's under another method's name. The cell has 72 sites, on the lattice of r²SCAN in our DFT code, with one mean-value k-point, a cutoff of 500 eV and the PAW files Cu_GW, H_GW, Na_pv and O_GW_new. Each run began with a rough one in PBEsol. The form and spin that it starts from were the lowest at this charge in HSE06, in a search of many sites, shapes and spins in our DFT code, on an earlier build, in which this charge is stable for some Fermi levels. That leaves out states whose carrier spreads into the host's bands. Such a search misses a lower form in about 4% of cases. r²SCAN relaxed that start, and moved the light atom (H#1) by ±0.02 Å along three axes. The other force constants began as the perfect supercell's in r²SCAN, with guessed springs for new bonds. Those that a local mode needs were then calculated, by further moves along it, until at least 95% of it lay along calculated moves. That analysis is by our own code. To compare methods, the screened hybrid HSE06 and the GGAs PBEsol and RPBE were each set to relax the defect in that cell, and to move it there along the highest of those modes, up to three (only the highest of a degenerate set), allowing for a small change in their shape. All keep that one lattice. Each method's own would change its values. There is no dispersion term, spin–orbit coupling, temperature or zero-point expansion of the lattice.", "lab_check": "For modes of H, r²SCAN passed a check against 43 measured lines, mostly stretches, in Si, Ge, III–V and II–VI compounds and oxides. Taking the anharmonic fundamental where one is given, it was 3.3% off on average and 12% at worst, and its changes between defects in one host were 15% off, with the right sign in all 61 that were over 3%. Ten of those stretches have only a harmonic value, which was 5% too high on average. With the same anharmonic shifts, HSE06 was about 4% off (mostly too high), PBEsol 6% (mostly too low) and RPBE 3%. Over both H and heavier atoms, 45 isotope shifts were 4.6% off. Most of the measured lines were read in abstracts, reviews and tables, and no mode in a gap of the host's bands was among them.", "known_error": "In 95 defects in oxides, nitrides and other crystals with wide gaps, a cell of about twice this size changed local modes by 0.5% on average and 2.6% at most, but for one that relaxed otherwise. A 2×2×2 k-mesh changed those of about 120 defects by 0.2% on average and 3% at most. Harder PAW files at 950 eV changed 115 defects' modes by 0.5% on average and 7% at most. Moving every atom changed three defects' by at most 0.2%. A mode near a band's edge can count as local in one cell and not in another, and one can be missed if it's weakly localised, above all in a gap, or if it lies mostly on a displaced neighbour. Under 1,000 cm⁻¹ HSE06's values, which come from its forces, are now and then rough. ", "definitions": "A local mode here lies outside the perfect crystal's phonon bands (over 1% above their top, or in a gap and 2.5% clear of them), and has at least 30% of its kinetic energy on the light atoms and their neighbours. The defect's other atoms may have modes of their own, which are given apart, and only where they were calculated and lie over 2% above the bands. The point group is that of the atoms within about 3 Å of the defect, to 0.05 Å. Modes that it makes degenerate are given as one, at their mean, since the cell's shape and its k-points can split them, and can lower the point group too. Wavenumbers are harmonic unless they're called anharmonic, and are for each element's commonest isotope. Whether a mode shows in infrared absorption or Raman scattering isn't calculated. A light atom's force constants and own wavenumbers are with every other atom held, along its three principal axes, and aren't lines of a spectrum. Its quartiles are those of the wavenumbers among which its kinetic energy along that axis is shared once all atoms move. Inside the host's bands these are rough, since they rest mostly on the perfect crystal's force constants, and are no sharp lines. A small v is a vacancy.", "structure_in_r²SCAN": {"shape": "One H lies between the sites, with 3 Cu at 1.73 to 1.79 Å. One Na lies on a 2-fold site of Cu, with 2 O at 2.12 to 2.14 Å and 1 H at 2.25 Å. Those two atoms are 2.25 Å apart.", "point_group": "C1, but within 0.15 Å of Cs", "atoms_Å": {"H#1": "0.000 0.000 0.000", "Cu#2": "-0.846 -1.251 -0.852", "Cu#3": "-0.726 1.113 1.198", "Cu#4": "1.200 1.101 -0.751", "Na#5": "1.282 -1.330 1.287"}, "largest_force_left_eV/Å": 0.007}, "electrons_in_r²SCAN": {"net_spin_μB": 1, "moments_in_the_atoms'_spheres_μB": {"H#1": 0.07, "Cu#2": 0.19, "Cu#3": 0.18, "Cu#4": 0.17}, "least_gap_within_one_spin_at_the_k_point_eV": 0.84, "energies_of_other_net_spins_above_it_unrelaxed_eV": {"3 μB": 1.29}}, "top_of_the_host's_phonon_bands_in_r²SCAN": "648 cm⁻¹, from the force constants of a perfect cell of 120 sites. Those lack the long-range field of the longest longitudinal optical waves, which may lie higher, or in a gap. Without that field a gap among the optical bands can also close, and a mode in it then isn't listed.", "local_modes": [{"r²SCAN_wavenumber_cm⁻¹": 1170, "degeneracy": 1, "lies": "81% above the host's phonon bands", "shares_of_its_kinetic_energy": {"H#1": 0.98}, "moves_for_a_longest_of_1": {"H#1": "0.19 0.96 0.20"}, "changes_of_bonds_with_those_moves": {"H#1–Cu#2": 0.89, "H#1–Cu#3": -0.66, "H#1–Cu#4": -0.63, "H#1–Na#5": 0.34}, "direction_of_H#1's_move": "16° from a ⟨100⟩ direction", "isotopes_in_r²SCAN": [{"change": "D in place of H at H#1", "wavenumber_cm⁻¹": 840, "shift_cm⁻¹": -329.7, "ratio_of_H's_to_D's": 1.393}], "by_method_cm⁻¹": {"r²SCAN": 1170, "HSE06": 1098, "PBEsol": 1151, "RPBE": 1133, "r²SCAN on a shifted 2×2×2 k-mesh": 1164}, "methods'_range_as_%_of_their_mean": 6.3}, {"r²SCAN_wavenumber_cm⁻¹": 816, "degeneracy": 1, "lies": "26% above the host's phonon bands", "shares_of_its_kinetic_energy": {"H#1": 0.95}, "moves_for_a_longest_of_1": {"H#1": "-0.61 0.28 -0.74"}, "changes_of_bonds_with_those_moves": {"H#1–Cu#2": -0.47, "H#1–Na#5": 0.95}, "direction_of_H#1's_move": "17° from a ⟨110⟩ direction", "isotopes_in_r²SCAN": [{"change": "D in place of H at H#1", "no_value": "It then mixes with other modes, or no longer counts as local."}], "by_method_cm⁻¹": {"r²SCAN": 816, "HSE06": 790, "PBEsol": 757, "RPBE": 729, "r²SCAN on a shifted 2×2×2 k-mesh": 806}, "methods'_range_as_%_of_their_mean": 11.2}, {"r²SCAN_wavenumber_cm⁻¹": 758, "degeneracy": 1, "lies": "17% above the host's phonon bands", "shares_of_its_kinetic_energy": {"H#1": 0.92}, "moves_for_a_longest_of_1": {"H#1": "-0.77 0.02 0.64"}, "changes_of_bonds_with_those_moves": {"H#1–Cu#3": -0.76, "H#1–Cu#4": 0.77}, "direction_of_H#1's_move": "5° from a ⟨110⟩ direction", "isotopes_in_r²SCAN": [{"change": "D in place of H at H#1", "no_value": "It then mixes with other modes, or no longer counts as local."}], "by_method_cm⁻¹": {"r²SCAN": 758, "HSE06": 671, "PBEsol": 768, "RPBE": 878, "r²SCAN on a shifted 2×2×2 k-mesh": 781}, "methods'_range_as_%_of_their_mean": 26.8}], "light_atoms_in_r²SCAN": [{"atom": "H#1", "neighbours_Å": {"Cu#2": 1.734, "Cu#3": 1.789, "Cu#4": 1.794, "Na#5": 2.251}, "principal_axes": [{"axis": "-0.19 -0.96 -0.20", "force_constant_eV/Å²": 4.98, "own_wavenumber_cm⁻¹": 1159, "quartiles_cm⁻¹": [1170, 1170, 1170]}, {"axis": "0.62 -0.28 0.74", "force_constant_eV/Å²": 2.4, "own_wavenumber_cm⁻¹": 805, "quartiles_cm⁻¹": [820, 820, 820]}, {"axis": "0.76 -0.02 -0.64", "force_constant_eV/Å²": 2.05, "own_wavenumber_cm⁻¹": 744, "quartiles_cm⁻¹": [760, 760, 760]}], "harmonic_zero_point_energy_saved_by_D_meV": 49}], "bonds_by_method_Å": {"mean from H#1 to Cu#2, Cu#3 and Cu#4": {"r²SCAN": 1.772, "HSE06": 1.769, "PBEsol": 1.772, "RPBE": 1.769, "r²SCAN on a shifted 2×2×2 k-mesh": 1.769}}, "host_crystal": {"primitive_cell_Å": ["4.2470 0.0000 0.0000", "0.0000 4.2470 0.0000", "0.0000 0.0000 4.2470"], "supercell_matrices": {"72 sites": [[2, -1, -1], [-2, -1, -1], [1, 1, -2]]}}, "run_times": ["r²SCAN relaxation, force constants and local modes, in VASP, in the small cell (73 atoms): 4,274 s on 16 vCPUs (Intel Xeon).", "HSE06 relaxation and displacements, in VASP, in the small cell (73 atoms): 8,233 s on 32 vCPUs (AMD EPYC).", "PBEsol relaxation and displacements, in VASP, in the small cell (73 atoms): 2,176 s on 16 vCPUs (AMD EPYC).", "RPBE relaxation and displacements, in VASP, in the small cell (73 atoms): 4,070 s on 16 vCPUs (AMD EPYC).", "r²SCAN relaxation and displacements, in VASP, in the small cell, on a 2×2×2 k-mesh (73 atoms): 6,141 s on 32 vCPUs (Intel Xeon).", "r²SCAN single point at another spin, in VASP, in the small cell (73 atoms): 376 s on 16 vCPUs (AMD EPYC)."]}